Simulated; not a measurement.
{"formula": "ZrNi6Sn", "space_group": "P4/mmm", "property": "Bader charges", "method": {"name": "r²SCAN, with Bader's analysis of the density", "program": "our DFT code", "known_error": "In our tests on over 100 crystals, our DFT code's and VASP's mean charges of an element differed by 0.01 e in the median, and by about 0.3 e at most, in perchlorates, where our DFT code's match a calculation with all the electrons."}, "notes": ["Sites are numbered by element in the order of the structure's list, and are given only where an element's atoms differ by 0.05 e or more.", "A Bader charge is not an oxidation state: in a salt it's usually smaller, and in an alloy it also counts how the atoms share the space.", "Our own script averages the atoms' charges, and gives any maximum of the density on a bond between two like atoms of a non-metal or metalloid to those atoms.", "Electrons between the atoms, as in an electride, count as an atom's unless the density has a maximum there.", "The values leave out spin–orbit coupling."], "values": {"mean_charges_e": {"Zr": 1.58, "Ni": -0.35, "Sn": 0.55}, "charges_of_unlike_sites_e": {"Ni1": -0.49, "Ni2": -0.2, "Ni3": -0.36}, "mean_basin_volumes_Å3": {"Zr": 11.9, "Ni": 12.4, "Sn": 14.9}}, "structure": {"cell": {"a": 3.714, "c": 7.35}, "sites": [["Zr", "1a", 0, 0, 0], ["Ni", "1c", 0.5, 0.5, 0], ["Ni", "1d", 0.5, 0.5, 0.5], ["Ni", "4i", 0, 0.5, 0.2514], ["Sn", "1b", 0, 0, 0.5]], "relaxed_in": "r²SCAN", "starting_structure": "a guess, made by putting other elements into a known structure and scaling its cell"}, "ground_state": {"method": "r²SCAN", "program": "our DFT code", "energy_above_hull_meV_per_atom": 18, "magnetic_order": "none"}, "run_times": {"this_property": ["Our DFT code, r²SCAN single point with Bader charges (8 atoms, 968 k-points): 35 s on 4 vCPUs (Intel Xeon)."]}}